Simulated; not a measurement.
{"material": "P2₁3 FeSi(100) on I4/mmm Ca₄P₂O(001)", "family": "junctions of semiconductors and insulators", "design": {"substrate": "Ca4P2O", "film": "FeSi", "fit": 1}, "method": "One abrupt interface between two stoichiometric slabs in vacuum, at 0 K, with the film strained to the substrate. Indices are on the axes of each space group's standard setting. Each crystal was relaxed beforehand in r²SCAN+rVV10 in VASP. The learned potential PET-MAD ranked its faces and endings, and with D3 chose the arrangement, and but for magnetic metals and some other magnets set the film's thinning and inner displacements and each slab's far face, which DFT holds as they are. r²SCAN+rVV10 in our DFT code (PAW, 480 eV, dipole correction) relaxed up to 6 Å on each side of the interface, and the same atoms of each slab alone, for up to three pairs of endings. The values are those of the pair with the highest work of separation less the cost of its two cuts, which is the potential's less what the bare slabs gain in DFT. Band edges are those of the unstrained bulk crystals in HSE06, plus any spin–orbit shift from r²SCAN in VASP, lined up by the atoms' potentials in each slab's middle, and followed to the interface along any field there.", "check_against_measurements": {"summary": "The valence offsets were compared with published measurements on 103 pairs, whatever face was measured, and the conduction offsets on 40, many of them derived from measured gaps. They were 0.91 and 0.93 eV off (root mean square). Half of the valence offsets were within 0.38 eV, but 19 missed by over 1 eV, and the worst by 3.9 eV. Sorted afterwards, those with a face that is said to be made neutral by a partly filled plane, or with a warning of a field, did no better than predicting no change, and those with a gap of over 6 eV were about 1.2 eV off. The work and the dipole are unchecked. About a fifth of the library was added after this comparison: most of its magnets, ordered alloys and semimetals, every crystal of over 24 atoms, and those with Pr, Nd or a noble gas.", "properties": {"valence offset": {"bar": "missed, with a mean error in a change of 0.92 eV, against a bar of 0.35 and 1.76 for predicting no change", "least_change_taken_as_resolved": "0.95 eV"}, "conduction offset": {"bar": "missed, with a mean error in a change of 0.70 eV, against a bar of 0.35 and 1.42 for predicting no change", "least_change_taken_as_resolved": "0.95 eV"}}}, "known_limit": "Our DFT code often warns that a k-mesh, which is shifted off Γ, lacks the crystal's symmetry. For 107 bulk crystals with that warning, the HSE06 gaps were within 0.1 eV of VASP's. Its effect on the slabs is untested.", "warnings": ["FeSi is taken to have no magnetic order, and so has no spin here, whether or not r²SCAN would give it a moment.", "Nothing tests how far the two crystals would react in time, or whether this interface could be grown. Other faces, endings or oxygen contents can give very different values."], "caution": "Some of these results are doubtful; see the notes after them.", "substrate": {"formula": "Ca4P2O", "space_group": "I4/mmm", "lattice_lengths_A": [4.483, 4.483, 15.008], "face": "(001)", "cells_in_the_ending": 1, "outer_planes_before_relaxing": "Ca, P at 0.6 Å, Ca₂O at 2.6 Å", "on_the_relaxed_bare_face": "each element's outermost atom lies at a depth of 0.0 Å for Ca, 0.4 Å for P and 2.5 Å for O", "hse06_gap_eV": 2.04, "r2scan_rvv10_gap_without_spin_orbit_coupling_eV": 1.58, "spin_orbit_coupling_included": false, "bare_ionisation_energy_eV": 3.94, "bare_electron_affinity_eV": 1.91}, "film": {"formula": "FeSi", "space_group": "P2_13", "lattice_lengths_A": [4.399, 4.399, 4.399], "face": "(100)", "cells_in_the_ending": 1, "outer_planes_before_relaxing": "FeSi, FeSi at 0.9 Å, FeSi at 2.2 Å", "on_the_relaxed_bare_face": "each element's outermost atom lies at a depth of 0.0 Å for Si and 0.0 Å for Fe", "note": "The lattice lengths are the unstrained crystal's, and the bare levels the strained film's.", "hse06_gap_eV": 1.46, "r2scan_rvv10_gap_without_spin_orbit_coupling_eV": 0.33, "spin_orbit_coupling_included": false, "bare_ionisation_energy_eV": 5.34, "bare_electron_affinity_eV": 3.88}, "fit": "1 cell of FeSi(100) on 1 of Ca₄P₂O(001), with [001] along [010], in 20.1 Å² and 65 atoms; the film is strained by +1.9% and +1.9% in the plane and −1.1% along its normal", "values": {"valence_offset_eV": 0.45, "conduction_offset_eV": -0.13, "work_of_separation_J_per_m2": 2.19, "shortest_distance_across_A": 2.32, "interface_dipole_eV": 1.84, "alignment": "between types I and II, as the two conduction edges are nearly level"}, "standard_errors": {}, "definitions": {"valence_offset_eV": "The film's valence edge less the substrate's.", "conduction_offset_eV": "The film's conduction edge less the substrate's.", "work_of_separation_J_per_m2": "The energy to part the interface into two relaxed slabs, with the film still strained.", "shortest_distance_across_A": "The shortest distance between an atom of the substrate and one of the film.", "interface_dipole_eV": "How far joining raises the film's levels against the substrate's, from where a common vacuum level puts them."}, "search": ["the learned potential PET-MAD, with D3's dispersion, relaxed 32 placings, and has a work of separation of 2.49 J/m² for this one", "Ca₄P₂O ends, before relaxing and in one cell of its face, in Ca, P at 0.6 Å, Ca₂O at 2.6 Å", "FeSi ends, before relaxing and in one cell of its face, in FeSi, FeSi at 0.9 Å, FeSi at 2.2 Å", "FeSi is chiral, and the search may have laid it in either hand"], "other_endings": [], "bonding": "shortest distance across 2.32 Å (Fe–P, the film's atom first); contacts within 1.17 times their covalent radii and 0.7 Å of both atoms' shortest: Fe–P 5.0 per nm² at 2.32 Å, Fe–Ca 5.0 per nm² at 2.89 Å, Si–Ca 10.0 per nm² at 2.94–3.22 Å", "structure": {"cell_A": [[4.483, 0.0, 0.0], [0.0, 4.483, 0.0], [0.0, 0.0, 57.6]], "symbols": "Ca P Ca Ca O P Ca Ca P Ca Ca O P Ca Ca P Ca Ca O P Ca Fe Si Si Fe Fe Si Si Fe Fe Si Si Fe Fe Si Si Fe Fe Si Si Fe Fe Si Si Fe Fe Si Si Fe Fe Si Si Fe Fe Si Si Fe Fe Si Si Fe Fe Si Si Fe", "substrate_atoms": 21, "positions_from_the_learned_potential_A": [[0.0, 0.01, 6.59], [2.24, 2.24, 7.03], [2.24, 4.48, 9.1], [4.48, 2.24, 9.1], [4.48, 4.48, 9.06], [2.24, 2.24, 11.16], [4.48, 4.48, 11.72], [2.24, 2.24, 14.02], [0.0, 0.0, 14.58], [0.0, 2.24, 16.62], [2.24, 0.0, 16.62], [2.24, 2.24, 16.62], [0.0, 0.0, 18.66], [2.24, 2.24, 19.22], [0.0, 0.0, 21.52], [2.24, 2.24, 22.08], [2.25, 0.01, 24.09], [4.46, 2.24, 24.1], [0.01, 4.48, 24.04], [2.18, 2.23, 26.15], [0.18, 0.01, 26.65], [0.39, 0.14, 50.99], [4.05, 2.4, 51.01], [2.62, 0.03, 50.39], [1.75, 2.34, 50.18], [3.93, 1.37, 48.95], [0.39, 3.69, 48.91], [1.81, 1.46, 48.11], [2.74, 3.59, 48.01], [0.5, 0.13, 46.83], [4.06, 2.27, 46.74], [2.63, 0.02, 45.95], [1.7, 2.38, 45.86], [3.94, 1.35, 44.67], [0.38, 3.7, 44.57], [1.81, 1.46, 43.77], [2.74, 3.59, 43.68], [0.5, 0.14, 42.49], [4.06, 2.27, 42.4], [2.63, 0.02, 41.6], [1.7, 2.38, 41.51], [3.94, 1.35, 40.32], [0.38, 3.7, 40.22], [1.81, 1.46, 39.42], [2.74, 3.59, 39.33], [0.5, 0.14, 38.14], [4.06, 2.27, 38.05], [2.63, 0.02, 37.25], [1.7, 2.38, 37.16], [3.94, 1.35, 35.97], [0.38, 3.7, 35.88], [1.81, 1.46, 35.08], [2.74, 3.59, 34.98], [0.5, 0.14, 33.8], [4.06, 2.27, 33.7], [2.62, 0.04, 32.91], [1.7, 2.38, 32.82], [3.94, 1.35, 31.63], [0.38, 3.7, 31.55], [1.79, 1.5, 30.71], [2.75, 3.6, 30.69], [0.43, 0.14, 29.49], [4.1, 2.32, 29.21], [2.61, 0.19, 28.72], [1.86, 2.45, 28.42]], "relaxed_positions_A": [[0.0, 0.01, 6.59], [2.24, 2.24, 7.03], [2.24, 4.48, 9.1], [4.48, 2.24, 9.1], [4.48, 4.48, 9.06], [2.24, 2.24, 11.16], [4.48, 4.48, 11.72], [2.24, 2.24, 14.02], [0.0, 0.0, 14.58], [0.0, 2.24, 16.62], [2.24, 0.0, 16.62], [2.24, 2.24, 16.62], [0.0, 0.0, 18.66], [2.24, 2.24, 19.22], [0.0, 0.0, 21.52], [2.24, 2.24, 22.08], [2.24, 0.01, 24.07], [4.47, 2.25, 24.09], [-0.0, 4.5, 24.01], [2.16, 2.26, 26.14], [0.18, 0.03, 26.68], [0.39, 0.12, 51.06], [4.05, 2.38, 51.09], [2.63, 0.01, 50.46], [1.75, 2.32, 50.26], [3.94, 1.34, 49.03], [0.4, 3.66, 48.99], [1.82, 1.44, 48.18], [2.75, 3.57, 48.08], [0.5, 0.11, 46.91], [4.07, 2.25, 46.81], [2.63, 0.0, 46.02], [1.71, 2.35, 45.93], [3.94, 1.33, 44.74], [0.39, 3.68, 44.65], [1.82, 1.44, 43.85], [2.75, 3.57, 43.75], [0.51, 0.11, 42.57], [4.06, 2.25, 42.47], [2.63, 0.0, 41.67], [1.71, 2.35, 41.58], [3.94, 1.33, 40.39], [0.39, 3.68, 40.3], [1.82, 1.44, 39.5], [2.75, 3.57, 39.41], [0.51, 0.11, 38.22], [4.06, 2.25, 38.12], [2.63, 0.0, 37.32], [1.71, 2.35, 37.23], [3.94, 1.33, 36.04], [0.39, 3.68, 35.95], [1.82, 1.44, 35.15], [2.75, 3.57, 35.06], [0.51, 0.11, 33.87], [4.06, 2.25, 33.78], [2.63, 0.01, 32.97], [1.71, 2.35, 32.9], [3.95, 1.33, 31.7], [0.4, 3.68, 31.62], [1.82, 1.46, 30.77], [2.76, 3.56, 30.77], [0.43, 0.11, 29.55], [4.12, 2.3, 29.31], [2.62, 0.12, 28.78], [1.89, 2.39, 28.44]], "largest_force_eV_per_A": 0.017}, "notes_on_the_results": {"warnings": ["Alone, the slab of FeSi has states deep in its gap, as a face that isn't fully reconstructed does. Its bare levels, the dipole and the work may therefore be far from a real surface's, and so may the line-up where the crystals hardly bond.", "The joined cell has next to no gap in r²SCAN, so the offsets depend on how the states there are filled."]}, "run_times": ["structure search with the learned potential PET-MAD and D3 (65 atoms): 199 s on 16 vCPUs (AMD EPYC).", "r²SCAN+rVV10 potentials and edges of a bulk crystal in our DFT code, 2 runs (7 to 8 atoms): 5 to 6 s each on 16 vCPUs (AMD EPYC).", "HSE06 band edges of a bulk crystal in our DFT code, 2 runs (7 to 8 atoms): 6 to 10 s each on 16 vCPUs (AMD EPYC).", "r²SCAN+rVV10 relaxation of a slab in our DFT code, 3 runs (21 to 65 atoms): 29 to 135 s each on 16 vCPUs (AMD EPYC, Intel Xeon).", "r²SCAN+rVV10 single point of a slab in our DFT code, 3 runs (21 to 65 atoms): 14 to 107 s each on 16 vCPUs (AMD EPYC)."]}